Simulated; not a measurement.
{"material": "P6₃/mmc Ta₂AlC(0001) on I-42d CuAlTe₂(103)", "family": "metals on semiconductors and insulators", "design": {"substrate": "CuAlTe2", "film": "Ta2AlC", "fit": 1}, "method": "One abrupt interface between two stoichiometric slabs in vacuum, at 0 K, with the film strained to the substrate. Indices are on the axes of each space group's standard setting. Each crystal was relaxed beforehand in r²SCAN+rVV10 in VASP. The learned potential PET-MAD ranked its faces and endings, and with D3 chose the arrangement, and but for magnetic metals and some other magnets set the film's thinning and inner displacements and each slab's far face, which DFT holds as they are. r²SCAN+rVV10 in our DFT code (PAW, 480 eV, dipole correction) relaxed up to 6 Å on each side of the interface, and the same atoms of each slab alone, for up to three pairs of endings. The values are those of the pair with the highest work of separation less the cost of its two cuts, which is the potential's less what the bare slabs gain in DFT. Band edges are those of the unstrained bulk crystals in HSE06, plus any spin–orbit shift from r²SCAN in VASP, lined up by the atoms' potentials in each slab's middle, and followed to the interface along any field there.", "check_against_measurements": {"summary": "The barriers were compared with published measurements on 249 pairs, whatever face was measured and with a pair's two barriers related by its measured gap, and were 0.45 eV off for electrons and 0.53 for holes (root mean square), with the largest misses on wide gaps. Their differences between two substrates under one metal beat predicting none, though for electrons only narrowly without the gaps of over 5 eV, but those between two metals on one substrate didn't: they were 0.44 eV off against 0.38, though 70% of those measured at 0.2 eV or more had the right sign. The works were compared with those of 62 pairs, mostly from liquid drops on ceramics or glass and then raised by 28% (the median by which the solid metals' calculated surface energies exceed their liquids' measured surface tensions), and were 0.76 J/m² too high on average, most of all on nitrides, SiC and diamond, and their differences were worse than predicting none (1.04 against 0.54 J/m²). The dipole is unchecked. Where two metals' barriers were calculated to differ by 0.65 eV or more, the measured difference was typically a third of that, so a ranking of metals is the calculation's, and may not hold in real contacts. The 25 electron barriers that were calculated at 0.6 eV or less, with 1.5 eV or more for holes, were 0.5 eV too low on average. About a fifth of the library was added after this comparison: most of its magnets, ordered alloys and semimetals, every crystal of over 24 atoms, and those with Pr, Nd or a noble gas. Eleven electron barriers with those metals, seven of them Cr's, were then 0.77 eV off, or 0.43 without Cr on BN, which was 2.2 eV too low. Three more were stopped unfinished.", "properties": {"electron barrier": {"bar": "missed, with an error in a change of substrate of 0.63 eV, against a bar of 0.40 and 1.31 for predicting no change", "least_change_taken_as_resolved": "0.65 eV"}, "hole barrier": {"bar": "missed, with an error in a change of substrate of 0.80 eV, against a bar of 0.40 and 1.71 for predicting no change", "least_change_taken_as_resolved": "0.8 eV"}}, "failed": {"a barrier's change between two metals on one substrate": "an error of 0.44 eV, against a bar of 0.40 and 0.38 for predicting no change", "work of separation": "an error in a change of 1.04 J/m², against a bar of 0.45 and 0.54 for predicting no change"}}, "known_limit": "Against measurements of liquid metals on crystals with a gap, this method's works of separation did worse than predicting no change. They are those of ideal, clean faces, and can be many times the measured ones, above all on diamond, SiC and nitrides. Our DFT code often warns that a k-mesh, which is shifted off Γ, lacks the crystal's symmetry. For 107 bulk crystals with that warning, the HSE06 gaps were within 0.1 eV of VASP's. Its effect on the slabs is untested.", "warnings": ["Nothing tests how far the two crystals would react in time, or whether this interface could be grown. Other faces, endings or oxygen contents can give very different values."], "caution": "Some of these results are doubtful; see the notes after them.", "substrate": {"formula": "CuAlTe2", "space_group": "I-42d", "lattice_lengths_A": [6.017, 6.017, 11.96], "face": "(103)", "cells_in_the_ending": 1, "outer_planes_before_relaxing": "Cu, Te at 0.4 Å, Cu at 0.8 Å, Te at 1.3 Å", "on_the_relaxed_bare_face": "each element's outermost atom lies at a depth of 0.0 Å for Te, 1.3 Å for Cu and 2.1 Å for Al", "hse06_gap_eV": 2.11, "r2scan_rvv10_gap_without_spin_orbit_coupling_eV": 1.69, "spin_orbit_coupling_included": true, "bare_ionisation_energy_eV": 5.69, "bare_electron_affinity_eV": 3.58}, "film": {"formula": "Ta2AlC", "space_group": "P6_3/mmc", "lattice_lengths_A": [3.068, 3.068, 13.912], "face": "(0001)", "cells_in_the_ending": 1, "outer_planes_before_relaxing": "Ta, C at 1.3 Å, Ta at 2.5 Å", "on_the_relaxed_bare_face": "each element's outermost atom lies at a depth of 0.0 Å for Ta, 1.2 Å for C and 4.7 Å for Al", "note": "The lattice lengths are the unstrained crystal's, and the bare levels the strained film's.", "bare_work_function_eV": 5.14}, "fit": "8 cells of Ta₂AlC(0001) on 1 of CuAlTe₂(103), with [11-20] along [010], in 65.2 Å² and 112 atoms; the film is strained by +1.9% and −1.9% in the plane and +0.5% along its normal", "values": {"electron_barrier_eV": 1.74, "hole_barrier_eV": 0.37, "work_of_separation_J_per_m2": 2.85, "shortest_distance_across_A": 2.56, "interface_dipole_eV": -0.18}, "standard_errors": {"electron_barrier_eV": 0.2, "hole_barrier_eV": 0.2, "interface_dipole_eV": 0.2}, "definitions": {"electron_barrier_eV": "The substrate's conduction edge less the Fermi level.", "hole_barrier_eV": "The Fermi level less the substrate's valence edge.", "work_of_separation_J_per_m2": "The energy to part the interface into two relaxed slabs, with the film still strained.", "shortest_distance_across_A": "The shortest distance between an atom of the substrate and one of the film.", "interface_dipole_eV": "How far joining raises the film's levels against the substrate's, from where a common vacuum level puts them.", "standard_errors": "Rough allowances for tied endings, a field in a slab, charge in r²SCAN's bands or a semimetal's gap on the k-mesh. They aren't statistical, and leave out the method's own error."}, "search": ["the learned potential PET-MAD, with D3's dispersion, relaxed 64 placings of 4 pairs of endings, and has a work of separation of 2.86 J/m² for this one", "CuAlTe₂ ends, before relaxing and in one cell of its face, in Cu, Te at 0.4 Å, Cu at 0.8 Å, Te at 1.3 Å", "Ta₂AlC ends, before relaxing and in one cell of its face, in Ta, C at 1.3 Å, Ta at 2.5 Å"], "other_endings": ["in the same DFT with CuAlTe₂ ending in Te, Al at 0.4 Å, Te at 0.8 Å, Al at 1.2 Å, which ranks 0.38 J/m² behind: electron barrier 1.38 eV, hole barrier 0.73 eV, dipole +0.21 eV and work of separation 2.48 J/m², with a bare ionisation energy of 5.66 eV for CuAlTe₂ and Ta–Al nearest across (its joined cell's furthest atom, of Te, moved 1.18 Å; less sure, for states deep in a bare slab's gap)", "in the same DFT with Ta₂AlC ending in Al, Ta at 2.2 Å, which ranks 1.47 J/m² behind: electron barrier 1.24 eV, hole barrier 0.88 eV, dipole −0.48 eV and work of separation 1.47 J/m², with a bare work function of 4.33 eV for Ta₂AlC and Al–Cu nearest across (its joined cell's furthest atom, of Cu, moved 0.70 Å; less sure, for a rearranged bare slab)"], "bonding": "shortest distance across 2.56 Å (Ta–Cu, the film's atom first); contacts within 1.17 times their covalent radii and 0.7 Å of both atoms' shortest: Ta–Cu 9.2 per nm² at 2.56–2.94 Å, Ta–Al 7.7 per nm² at 2.67–3.36 Å, Ta–Te 9.2 per nm² at 2.79–2.90 Å", "structure": {"cell_A": [[6.017, 0.0, 0.0], [-3.009, 10.827, 0.0], [0.0, 0.0, 46.08]], "symbols": "Te Al Te Al Te Cu Te Cu Te Al Te Al Te Cu Te Cu Te Al Te Al Te Cu Te Cu Te Al Te Al Te Cu Te Cu Te Al Te Al Te Cu Te Cu Te Al Te Al Te Cu Te Cu Al Ta C Ta Al Ta C Ta Al Ta C Ta Al Ta C Ta Al Ta C Ta Al Ta C Ta Al Ta C Ta Al Ta C Ta Al Ta C Ta Al Ta C Ta Al Ta C Ta Al Ta C Ta Al Ta C Ta Al Ta C Ta Al Ta C Ta Al Ta C Ta", "substrate_atoms": 48, "positions_from_the_learned_potential_A": [[1.38, 0.34, 6.81], [-0.58, 9.34, 8.06], [-1.58, 6.95, 7.7], [-0.42, 5.06, 9.01], [4.5, 2.77, 8.68], [0.2, 0.69, 9.03], [1.54, 9.52, 9.58], [3.12, 7.45, 9.89], [1.63, 5.41, 10.52], [3.04, 3.16, 10.81], [1.44, 1.14, 11.26], [0.03, 9.92, 11.68], [-1.5, 7.81, 12.05], [0.0, 5.75, 12.5], [4.57, 3.67, 12.92], [0.0, 1.59, 13.33], [1.5, 10.38, 13.78], [3.01, 8.26, 14.16], [1.45, 6.18, 14.58], [3.01, 4.1, 14.99], [1.5, 1.97, 15.38], [0.0, 10.77, 15.83], [-1.45, 8.69, 16.24], [0.0, 6.61, 16.66], [4.51, 4.57, 17.1], [0.0, 2.45, 17.49], [4.46, 0.37, 17.9], [3.01, 9.11, 18.32], [1.5, 6.99, 18.7], [3.01, 4.95, 19.15], [1.56, 2.87, 19.56], [3.01, 0.8, 19.98], [-1.5, 9.59, 20.42], [0.0, 7.46, 20.81], [4.49, 5.36, 21.18], [-0.1, 3.19, 21.6], [4.42, 1.19, 22.07], [2.95, 10.06, 22.49], [1.59, 7.88, 22.88], [2.98, 5.77, 23.18], [1.36, 3.88, 23.73], [1.51, 1.81, 25.35], [-1.22, 10.26, 24.24], [0.79, 8.69, 25.34], [-1.62, 6.24, 25.32], [1.34, 6.07, 25.33], [4.38, 2.52, 25.41], [2.65, 10.46, 25.55], [-0.09, 5.3, 39.27], [4.42, 4.4, 37.04], [-0.09, 3.49, 35.79], [-0.09, 5.28, 34.52], [4.42, 4.36, 32.29], [-0.1, 5.31, 30.05], [-0.08, 3.51, 28.8], [4.43, 4.43, 27.52], [1.41, 8.01, 39.27], [-0.09, 7.11, 37.04], [1.41, 6.19, 35.79], [1.41, 7.99, 34.52], [-0.09, 7.07, 32.29], [1.42, 7.98, 30.06], [1.42, 6.19, 28.79], [-0.08, 7.13, 27.51], [2.92, 5.3, 39.27], [1.41, 4.4, 37.04], [2.92, 3.49, 35.79], [2.92, 5.28, 34.52], [1.41, 4.36, 32.29], [2.93, 5.3, 30.05], [2.92, 3.52, 28.8], [1.41, 4.41, 27.55], [-1.6, 8.01, 39.27], [2.91, 7.11, 37.04], [-1.6, 6.19, 35.79], [-1.6, 7.99, 34.52], [2.92, 7.07, 32.29], [-1.6, 7.99, 30.06], [-1.61, 6.23, 28.78], [2.9, 7.12, 27.5], [-0.09, 10.72, 39.27], [-1.6, 9.81, 37.04], [-0.09, 8.9, 35.79], [-0.09, 10.7, 34.52], [-1.6, 9.78, 32.29], [-0.1, 10.69, 30.09], [-0.1, 8.9, 28.83], [-1.55, 9.85, 27.48], [2.92, 10.72, 39.27], [1.41, 9.81, 37.04], [2.92, 8.9, 35.79], [2.92, 10.7, 34.52], [1.41, 9.78, 32.29], [2.93, 10.69, 30.09], [2.94, 8.92, 28.79], [1.42, 9.83, 27.66], [1.41, 2.59, 39.27], [-0.09, 1.69, 37.04], [1.41, 0.78, 35.79], [1.41, 2.58, 34.52], [-0.09, 1.65, 32.29], [1.41, 2.59, 30.08], [1.42, 0.76, 28.85], [-0.08, 1.68, 27.59], [4.42, 2.59, 39.27], [2.91, 1.69, 37.04], [4.42, 0.78, 35.79], [4.42, 2.58, 34.52], [2.92, 1.65, 32.29], [4.43, 2.6, 30.09], [4.43, 0.79, 28.86], [2.93, 1.72, 27.65]], "relaxed_positions_A": [[1.38, 0.34, 6.81], [-0.58, 9.34, 8.06], [-1.58, 6.95, 7.7], [-0.42, 5.06, 9.01], [4.5, 2.77, 8.68], [0.2, 0.69, 9.03], [1.54, 9.52, 9.58], [3.12, 7.45, 9.89], [1.63, 5.41, 10.52], [3.04, 3.16, 10.81], [1.44, 1.14, 11.26], [0.03, 9.92, 11.68], [-1.5, 7.81, 12.05], [0.0, 5.75, 12.5], [4.57, 3.67, 12.92], [0.0, 1.59, 13.33], [1.5, 10.38, 13.78], [3.01, 8.26, 14.16], [1.45, 6.18, 14.58], [3.01, 4.1, 14.99], [1.5, 1.97, 15.38], [0.0, 10.77, 15.83], [-1.45, 8.69, 16.24], [0.0, 6.61, 16.66], [4.51, 4.57, 17.1], [0.0, 2.45, 17.49], [4.46, 0.37, 17.9], [3.01, 9.11, 18.32], [1.5, 6.99, 18.7], [3.01, 4.95, 19.15], [1.56, 2.87, 19.56], [3.01, 0.8, 19.98], [-1.5, 9.59, 20.42], [0.0, 7.46, 20.81], [4.49, 5.36, 21.18], [-0.07, 3.2, 21.62], [4.41, 1.21, 22.08], [2.89, 10.03, 22.43], [1.59, 7.86, 22.9], [3.01, 5.76, 23.17], [1.39, 3.87, 23.8], [1.53, 1.71, 25.35], [-1.23, 10.23, 24.13], [0.74, 8.73, 25.32], [-1.63, 6.26, 25.33], [1.33, 6.09, 25.36], [4.41, 2.52, 25.42], [2.7, 10.44, 25.56], [-0.09, 5.3, 39.3], [4.42, 4.39, 37.07], [-0.09, 3.48, 35.82], [-0.09, 5.28, 34.56], [4.42, 4.36, 32.32], [-0.1, 5.29, 30.09], [-0.08, 3.51, 28.83], [4.43, 4.43, 27.58], [1.42, 8.0, 39.3], [-0.09, 7.1, 37.07], [1.42, 6.19, 35.82], [1.42, 7.98, 34.56], [-0.09, 7.06, 32.32], [1.42, 7.99, 30.09], [1.41, 6.19, 28.83], [-0.08, 7.12, 27.54], [2.92, 5.3, 39.3], [1.41, 4.39, 37.07], [2.92, 3.48, 35.82], [2.92, 5.28, 34.56], [1.42, 4.36, 32.32], [2.92, 5.29, 30.09], [2.92, 3.52, 28.84], [1.41, 4.43, 27.59], [-1.59, 8.0, 39.3], [2.92, 7.1, 37.07], [-1.59, 6.19, 35.82], [-1.59, 7.98, 34.56], [2.92, 7.06, 32.32], [-1.6, 7.99, 30.08], [-1.61, 6.23, 28.81], [2.89, 7.11, 27.53], [-0.09, 10.71, 39.3], [-1.59, 9.81, 37.07], [-0.09, 8.89, 35.82], [-0.09, 10.69, 34.56], [-1.59, 9.77, 32.32], [-0.09, 10.69, 30.12], [-0.11, 8.9, 28.86], [-1.55, 9.84, 27.52], [2.92, 10.71, 39.3], [1.41, 9.81, 37.07], [2.92, 8.89, 35.82], [2.92, 10.69, 34.56], [1.42, 9.77, 32.32], [2.93, 10.69, 30.1], [2.95, 8.91, 28.79], [1.4, 9.81, 27.67], [1.42, 2.59, 39.3], [-0.09, 1.69, 37.07], [1.42, 0.77, 35.82], [1.42, 2.57, 34.56], [-0.09, 1.65, 32.32], [1.41, 2.59, 30.11], [1.42, 0.76, 28.85], [-0.08, 1.7, 27.62], [4.42, 2.59, 39.3], [2.92, 1.69, 37.07], [4.42, 0.77, 35.82], [4.42, 2.57, 34.56], [2.92, 1.65, 32.32], [4.43, 2.59, 30.11], [4.43, 0.79, 28.87], [2.93, 1.72, 27.67]], "largest_force_eV_per_A": 0.057}, "notes_on_the_results": {"warnings": ["The Fermi level has reached r²SCAN's own valence band, whose carriers hold it back, so the barriers are less sure. The edges are read just behind the relaxed atoms.", "The joined cell has rearranged, moving an atom of Cu in CuAlTe₂ by 2.4 Å, and another search could end elsewhere.", "Alone, the slab of CuAlTe₂ has rearranged, moving an atom of Cu by 2.7 Å. Its bare levels are that slab's, and the work is measured against it."]}, "run_times": ["structure search with the learned potential PET-MAD and D3 (112 atoms): 328 s on 16 vCPUs (AMD EPYC).", "r²SCAN+rVV10 potentials and edges of a bulk crystal in our DFT code (8 atoms): 8 s on 16 vCPUs (AMD EPYC).", "HSE06 band edges of a bulk crystal in our DFT code (8 atoms): 17 s on 16 vCPUs (AMD EPYC).", "r²SCAN+rVV10 relaxation of a slab in our DFT code, 7 runs (48 to 112 atoms): 74 to 439 s each on 16 vCPUs (AMD EPYC, Intel Xeon).", "r²SCAN+rVV10 single point of a slab in our DFT code, 7 runs (48 to 112 atoms): 74 to 358 s each on 16 vCPUs (AMD EPYC, Intel Xeon)."]}